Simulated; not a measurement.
{"formula": "KGdBeF6", "space_group": "P2_1/m", "property": "magnetic ground state among collinear orders", "method": {"name": "r²SCAN", "program": "dft", "known_error": "On compounds whose moments are Gd's in our tests, it told rightly whether a magnet has a net moment or is an antiferromagnet in 74 of 88, and gave a net moment to 14 of the 68 antiferromagnets. Its competing phases and elements may have used any of our builds. Put on one zero, their energies agreed within 0.13 meV per atom in nine of ten, but about one magnetic run in fifty ended in another state."}, "notes": ["The moments are spins alone, and a site's is that within a sphere whose radius is about 0.4 of its atom's shortest bond.", "The gap of a halide in r²SCAN is typically 25 to 35% too narrow, by our tests."], "caution": "Some of these results are doubtful; see the notes after them.", "values": {"magnetic_order": "ferromagnetic", "kind_of_order_is_decided_in_this_method": false, "net_moment_μB_per_formula_unit": 7.0, "magnetisation_T": 0.67, "site_moments_μB": {"Gd": 6.87}, "list_of_orders": [{"order": "spins opposed in all of the Gd–Gd pairs at 3.81 Å, none at 5.98 Å and none at 6.00 Å", "energy_meV_per_magnetic_atom": -0.1}, {"order": "spins opposed in all of the Gd–Gd pairs at 3.81 Å, none at 5.98 Å and all at 6.00 Å", "energy_meV_per_magnetic_atom": -0.1}, {"order": "spins opposed in all of the Gd–Gd pairs at 3.81 Å, all at 5.98 Å and all at 6.00 Å", "energy_meV_per_magnetic_atom": -0.1}, {"order": "spins opposed in all of the Gd–Gd pairs at 3.81 Å, all at 5.98 Å and none at 6.00 Å", "energy_meV_per_magnetic_atom": -0.1}, {"order": "parallel spins", "energy_meV_per_magnetic_atom": 0}]}, "structure": {"cell": {"a": 6.316, "b": 5.923, "c": 7.03, "beta": 112.61}, "sites": [["K", "2e", 0.0693, 0.25, 0.2082], ["Gd", "2e", 0.3849, 0.25, 0.8193], ["Be", "2e", 0.7644, 0.25, 0.5324], ["F", "2e", 0.5439, 0.25, 0.5739], ["F", "2e", 0.9792, 0.25, 0.7379], ["F", "4f", 0.2266, 0.5405, 0.5965], ["F", "4f", 0.3151, 0.5023, 0.0383]], "relaxed_in": "r²SCAN", "starting_structure": "a guess, made by putting other elements into another crystal's structure, and relaxing or resizing it with learned potentials"}, "ground_state": {"method": "r²SCAN", "program": "dft", "energy_above_hull_meV_per_atom": 0}, "notes_on_the_results": {"notes": ["By their coarse meshes of k-points, the list's energies can be several meV off.", "The lowest orders that were compared lie within 1 meV per magnetic atom of each other, so in this method the crystal would order only below about 10 K, if at all, unless other pairs of spins couple more strongly.", "The magnetic order is undecided, since the lowest states are too close to rank with confidence. One of them has opposed spins and no net moment, and the values are for another.", "No state is clearly lower than this one, of those found from 12 collinear starts. The list's distances and energies, per Gd, are from rougher runs with fewer k-points, on the structure relaxed from parallel spins. With the two compared states relaxed and with the full k-points, the lowest of them lies 0.1 meV per Gd below this state, which is too little to count. The gap depends on the order: in r²SCAN and on the same k-points, another state, with opposed spins and no net moment, has a gap that is 0.09 eV wider. The list leaves out further states, from 0.0 up."]}}